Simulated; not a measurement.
{"reaction": "RuO4 + H2 → RuO2(OH)2", "what": "[3+2] addition in the gas: the H–H bond of H2 splits between two oxo ligands, which reduces the Ru.", "about": "One reaction of two uncharged molecules in the gas. The first is a precursor for atomic layer or chemical vapour deposition, a fragment of one or the product of its earlier exchanges, and the other a co-reactant, etchant, by-product or radical that it may meet. Such reactions run where doses overlap, and are only analogues of those on a surface. The reaction was listed by rule, so the same pair may react faster in another way, and its molecules may never have been made. Each is taken as a monomer, though some, such as BH3 and many of Al's, dimerise. Formulas show which atoms are joined, and no multiple bonds.", "method": {"program": "PySCF 2.15.1, in Gaussian basis sets with density fitting. Elements beyond Kr have scalar-relativistic core potentials, and lighter ones no relativity.", "search": "The learned potential OrbMol-v2 searched each molecule's shapes, conformers and spins. It sought the path from random guesses with the bonds half made, and by drawing the free molecules together, and followed each saddle down on both sides. Isomers of one complex are taken to interconvert freely.", "structures": "The lowest few forms of each molecule and the lowest path's saddles were relaxed in ωB97X-D3(BJ), in def2-TZVP with def2-SVP on C and H. So were that path's intermediates, and the reactants' complex and the deepest one where the potential binds them by over 34 kJ/mol, in one whole spin. That functional also gave the harmonic vibrations (by finite differences), the dipoles, the Mayer bond orders and the Hirshfeld charges, whose free atoms are spherical, spin-restricted Hartree–Fock ones.", "energies": "Single points on those structures in def2-TZVPD, with no counterpoise correction. ωB97M-V is the main method, and each molecule has the spin that is lowest in it. Open shells are unrestricted, and so is a singlet saddle, pair's complex or molecule with a partly filled d shell, where ωB97X-D3(BJ) finds that lower. Those states were tested for stability only in that functional, from which the others start. The d⁰ molecules of Cr, Ru and Os were tested too, unless a doubt says otherwise, but are taken as open shells only where all four functionals prefer that by 8 kJ/mol or more, since exact exchange favours it. Other singlet molecules are restricted and untested. r²SCAN has no exact exchange, and usually puts barriers too low. Spin–orbit coupling is left out, but for the levels of free O, OH and halogen atoms, which are from separate first-order PBE0 runs in our DFT code.", "CCSD(T)": "On restricted Hartree–Fock orbitals with a frozen core, in def2-TZVPP, plus MP2's change on going to def2-QZVPP. It isn't extrapolated to a complete basis. Transition metals' outer s and p shells, and the d shells of Ga to Br and In to I, are correlated in these valence bases with no counterpoise correction, which overbinds their saddles and complexes (by up to 26 kJ/mol, or 39%, in a few tests in MP2).", "thermal_terms": "Ideal gases at 1 bar, of rigid rotors with unscaled harmonic vibrations, each in one conformer. The entropy of modes under about 100 cm⁻¹ is damped by Grimme's formula. All the methods share these terms.", "rates": "Transition-state theory from the free reactants over each saddle, with Eckart's tunnelling. That is in series with their meeting, as hard spheres 5 Å across, and with the products' parting, by detailed balance with such a meeting (or for a single product, with its falling apart at kT/h). They're forward rates, in the limit of high pressure, with any complex in a steady state. An error of 10 kJ/mol changes one eightfold at 300 °C. The shared entropies' error can be tenfold too, and isn't in the spread."}, "known_errors": ["Against measurements on small molecules, ωB97M-V missed three of our five marks. Its reaction enthalpies are off by 7 kJ/mol on average (8%) in 27 cases with no transition metal, which passed, and by 20 (24%) in 14 with one, which missed. Its 16 rates of abstraction are off threefold on average, which passed. Its 12 other rates are off twentyfold, and their changes between like cases by 106%, which missed. The worst are its only two of transition metals: Ti(NMe2)4 with NH3 is ten million times too slow, for no known reason, and Fe(CO)4 with H2, which changes spin, 20,000 times too fast. Its 20 activation energies are off by 7 kJ/mol (42%), which missed. In that order CCSD(T), which lacks that Ti case, is off by 6%, 16%, elevenfold, eightfold and 21%. Four more cases have no calculated rate. Nearly all the rates are of silanes and germanes, and none is of Mo, W, Ru, Rh or Ir, nor of an exchange between centres, a silylation, an addition to an oxo or a transfer of O.", "In 47 random cases with a rate, most of them small, a separate search from other random starts gave one over ten times higher in 1 (2%), by 300,000 times, and over ten times lower in 2.", "DFT refines only the potential's lowest saddle for a stage, unless that fails. "], "molecules": {"RuO4": {"spin": "singlet", "charges_e": ["Ru +1.07"], "dipole_D": 0.0, "symmetry_number": 12}, "H2": {"spin": "singlet", "reacting_bonds": ["H–H 0.76 Å, order 1.00"], "dipole_D": 0.0, "symmetry_number": 2}, "RuO2(OH)2": {"spin": "singlet", "reacting_bonds": ["H–O 0.97 Å, order 0.94", "H–O 0.97 Å, order 0.96"], "charges_e": ["Ru +0.89"], "dipole_D": 2.16, "symmetry_number": 1}}, "the_parted_bond_in_the_product": "H–H 3.11 Å, order 0.00", "reaction_enthalpy_at_298_K_kJ_mol": {"ωB97M-V": -288.2, "PW6B95-D3(BJ)": -245.3, "PBE0-D3(BJ)": -239.4, "r²SCAN-D4": -157.4, "CCSD(T)": -199.2, "range": "130.8 kJ/mol, 58% of their mean size", "signs": "agree"}, "of_which_zero_point_kJ_mol": 31.2, "reaction_entropy_at_298_K_J_mol_K": -90.8, "ωB97M-V_reaction_free_energy_at_1_bar_kJ_mol": {"100 °C": -254.3, "200 °C": -244.9, "300 °C": -235.5, "400 °C": -226.0}, "paths": [{"whole_spin": "singlet", "tries": 192, "path": "The lowest found. A lower one may exist.", "stages": [{"saddle_between": "the reactants' complex and the product, by descents in DFT", "imaginary_mode_cm-1": "1040i", "enthalpy_over_the_free_reactants_at_298_K_kJ_mol": {"ωB97M-V": 53.8, "PW6B95-D3(BJ)": 53.7, "PBE0-D3(BJ)": 44.6, "r²SCAN-D4": 49.6, "CCSD(T)": 60.1, "range": "15.5 kJ/mol, 30% of their mean size", "signs": "agree"}, "of_which_zero_point_kJ_mol": 9.0, "entropy_at_298_K_J_mol_K": -110.5, "parting": ["H–H 0.87 Å, order 0.70"], "forming": ["H–O 1.59 Å, order 0.18", "H–O 1.59 Å, order 0.18"], "charge_on_the_first_reactants_atoms_e": -0.06, "structure_Å": "Ru 0.00 0.00 0.00; O -0.69 1.44 0.44; O -0.87 -0.72 -1.26; O 1.41 0.26 -0.91; O 0.28 -1.08 1.22; H 0.98 -0.34 -2.32; H 0.19 -0.68 -2.44"}]}], "rates": {"°C": [100, 200, 300, 400], "log10_rate_constant_cm3_per_molecule_and_s": {"ωB97M-V": [-19.4, -17.8, -16.7, -15.9], "PW6B95-D3(BJ)": [-19.4, -17.8, -16.7, -15.9], "PBE0-D3(BJ)": [-18.1, -16.8, -15.9, -15.2], "r²SCAN-D4": [-18.8, -17.3, -16.3, -15.6], "CCSD(T)": [-20.3, -18.5, -17.3, -16.4], "range": [2.2, 1.7, 1.4, 1.2]}, "ωB97M-V_log10_chance_per_collision": [-10.6, -9.0, -8.0, -7.2], "ωB97M-V_limited_at_300_°C_by": "a saddle", "ωB97M-V_tunnelling_factor_at_the_highest_saddle": [2.1, 1.6, 1.3, 1.2]}, "doubts": ["A single product has to lose its energy in collisions, so at a reactor's low pressure the rate can be far lower, or the product may fall apart in another way."], "run_times": ["search over shapes, conformers and spins, with the learned potential OrbMol-v2, 3 runs (2 to 7 atoms): 12 to 34 s each on 4 vCPUs (Intel Xeon).", "ωB97X-D3(BJ) relaxations and vibrations, and single points in four functionals, in PySCF, 2 runs (5 atoms): 175 to 1,691 s each on 8 vCPUs (AMD EPYC).", "ωB97X-D3(BJ) relaxations and vibrations, and single points in four functionals, in PySCF (2 atoms): 8 s on 4 vCPUs (AMD EPYC).", "ωB97X-D3(BJ) relaxations and vibrations, and single points in four functionals, in PySCF (7 atoms): 1,714 s on 16 vCPUs (Intel Xeon).", "search for a reaction's path, with the learned potential OrbMol-v2, 2 runs (7 atoms): 114 to 135 s each on 16 vCPUs (AMD EPYC, Intel Xeon).", "ωB97X-D3(BJ) saddle search and vibrations, and single points in four functionals, in PySCF (7 atoms): 555 s on 8 vCPUs (AMD EPYC).", "CCSD(T) in a triple-zeta basis, and MP2 in that and a quadruple-zeta one, in PySCF, 3 runs (5 to 7 atoms): 329 to 520 s each on 8 vCPUs (AMD EPYC).", "CCSD(T) in a triple-zeta basis, and MP2 in that and a quadruple-zeta one, in PySCF (2 atoms): 4 s on 4 vCPUs (AMD EPYC)."]}